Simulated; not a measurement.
{"property": "nucleation of a metal on a surface: a small cluster, flat against heaped", "metal": "Mg", "atoms": 6, "substrate": "bare InP(110)", "series": ["Mg clusters on bare InP(110), by the number of atoms", "Clusters of 6 atoms on bare InP(110), by the metal", "Clusters of 6 Mg atoms, by the substrate"], "slab": "The slab was cut from the bulk crystal, with 5 atomic layers and a bare, relaxed back. The lowest 2 are held. Its cell has 60 atoms.", "method": "Plane-wave PAW DFT, with a dipole correction, a 2×2 k-mesh shifted off Γ and 0.03 eV of Gaussian smearing, from which the energies are extrapolated to none. r²SCAN+rVV10 (cutoff 450 eV) chose the structures. PBEsol (420 eV) and rev-vdW-DF2 (420 eV) relaxed those again wherever they give a value, with no wider search. All are on r²SCAN+rVV10's lattice. HSE06+D3(BJ) (420 eV) gives single points on r²SCAN+rVV10's structures. In the DFT code each final energy had a search for lower electronic states with collinear spins, which doesn't try every magnetic order. There is no spin–orbit, zero-point or thermal term, and no vibrations were calculated. The free atom is in each method's lowest state, which needn't be the real atom's.", "search": "The learned potentials PET-MAD-S v1.6.0 and PET-OMat-S v1.0.0 (with D3) and a third one relaxed 550 random, grown and altered starts, and any that split or came within 4.3 Å of its periodic image was dropped. r²SCAN+rVV10 at 450 eV on a 1×1 k-mesh shifted off Γ began to relax 24 of their low structures, and went on with 7, of which 3 had the full settings. A potential also chose some of the relaxations' steps, but every structure here ends on DFT's own forces (at most 0.06 eV/Å, or 0.08 in the other relaxed methods).", "definitions": "A cluster is heaped if an atom sits on top of others, or stands over 1.2 Å above one and clearly further from the slab, so an upright one counts. Any other is called flat, and can be tilted, puckered or even three-dimensional. Either may be a saddle. One under which a bond of the slab has parted counts apart, as reacted. Reactions, alloying and defects weren't searched for. But for their difference, the energies are of the lower of flat and heaped, and a positive binding is a gain.", "known_errors": "This method missed our own marks against measurements. In r²SCAN+rVV10, dimers' binding on metals had a median error of 47% (0.09 eV; always guessing the measured median gives 34%), too strong in 6 of 14, with the right sign in 10 of 11 changes over 0.1 eV. Lone atoms' binding, nearly all on metals, had a median error of 26% (0.53 eV; always guessing the measured median gives 15%), too strong in 21 of 26, with the right sign in 48 of 62 changes over 0.1 eV. Whether the flat cluster of six is the lower gave the observed wetting in 50 of 59 pairs, and wrongly said 'wets' in 9 and 'does not wet' in 0, while guessing that metals alone are wetted gets 50. No nitride, silica or passivated face was among these. A search of twice the effort from another seed, on 25 random pairs of this sort, ended over 0.1 eV lower for 8 of 129 structures and as much higher for 1 (by at most 1.2 eV, or 11% of that one's binding against free atoms). It found 6 forms that the first hadn't, and missed 3. With a denser mesh (and a metal one layer thicker) or a wider sheet, the binding per atom of 12 clusters of four against free atoms moved by at most 0.09 eV (2%). Heaped less flat moved by at most 0.11 eV (10% of its mean size), but for one case whose new search missed the lowest heap, by 2.0 eV.", "doubts": ["Some of these results are doubtful; see the notes after them."], "note": "Its flat form's atoms differ in height by 1.9 Å, so that form isn't a level layer.", "energies_eV": {"heaped less flat, for the whole cluster (positive if flat is lower)": {"r²SCAN+rVV10": 0.45, "PBEsol": 0.57, "rev-vdW-DF2": 0.53, "HSE06+D3(BJ)": 0.55}, "binding per atom, against lone adatoms": {"r²SCAN+rVV10": -0.01, "PBEsol": 0.0, "rev-vdW-DF2": -0.05, "HSE06+D3(BJ)": 0.04}, "binding of the last atom, against a lone adatom": {"r²SCAN+rVV10": 0.13, "PBEsol": 0.17, "rev-vdW-DF2": 0.16}, "energy per atom over the bulk metal": {"r²SCAN+rVV10": 0.01, "PBEsol": 0.04, "rev-vdW-DF2": -0.07}, "binding per atom, against free atoms": {"r²SCAN+rVV10": 1.81, "PBEsol": 1.68, "rev-vdW-DF2": 1.44, "HSE06+D3(BJ)": 1.79}, "binding against two clusters, of 4 and 2 atoms": {"r²SCAN+rVV10": 1.19, "PBEsol": 1.19, "HSE06+D3(BJ)": 1.36}, "binding against two clusters, of 3 and 3 atoms": {"r²SCAN+rVV10": 0.01, "PBEsol": -0.06, "rev-vdW-DF2": -0.13}}, "agreement_on_the_sign": {"heaped less flat, for the whole cluster (positive if flat is lower)": "all 4 methods agree", "binding per atom, against lone adatoms": "too close to tell, as a value is within 0.04 eV of zero"}, "structures_in_r²SCAN+rVV10": {"surface_cell_ang": [[12.49, 0.0], [0.0, 11.77]], "flat": {"shape": "three-dimensional", "raised_atoms": 0, "distances_between_neighbours_ang": [3.09, 3.21, 3.25, 3.34, 3.43], "each_atom's_nearest_in_the_slab_ang": ["P 2.60, In 2.89", "P 2.96, In 3.08, P 3.38", "P 2.56, In 2.90", "P 2.74, In 2.88, In 2.89", "P 2.57, P 2.57, P 2.93", "P 2.50, P 2.54"], "heights_over_the_clean_slab's_highest_atom_but_H_ang": [1.07, 2.21, 1.03, 1.58, 0.4, 0.36], "largest_move_of_a_slab_atom_but_H_ang": 1.06, "bader_charge_e": 7.01, "atoms'_Hirshfeld_moments_muB": [0.0, 0.0, 0.0, 0.0, 0.0, 0.0], "moment_of_the_cell_muB": 0.0, "highest_filled_and_lowest_empty_level_on_the_mesh_from_the_vacuum_eV": [-4.31, -3.32], "binding_within_the_cluster_lifted_off_and_frozen_eV": 1.39, "binding_of_that_frozen_cluster_to_the_slab_eV": 9.46, "distance_to_its_periodic_image_ang": 5.6, "atoms_from_its_middle_ang": ["Mg 3.12 3.35 -0.04", "Mg 1.15 1.09 1.10", "Mg -0.98 3.24 -0.08", "Mg -1.08 -0.96 0.47", "Mg -3.18 -3.41 -0.71", "Mg 0.96 -3.31 -0.75"], "nearest_slab_atoms_ang": ["P 2.93 -4.80 -1.17", "P -1.06 -4.78 -1.19", "P -1.12 1.04 -1.39", "P -5.13 -5.04 -1.06", "P 3.01 1.03 -1.20", "In -3.32 -0.45 -1.26", "In 5.06 5.32 -0.88", "In 0.97 -0.51 -1.53", "In -3.10 5.00 -0.99", "P -3.25 -2.09 -3.33", "In 0.99 5.22 -1.20", "P 0.99 -2.07 -3.53", "In -5.29 -3.73 -3.29", "In 3.05 -3.62 -3.41"]}, "heaped": {"shape": "three-dimensional", "raised_atoms": 1, "distances_between_neighbours_ang": [2.97, 3.05, 3.05, 3.46, 3.48, 3.88], "each_atom's_nearest_in_the_slab_ang": ["P 2.71, P 2.74, In 2.87", "P 2.70, P 2.76, In 2.86", "P 2.55, P 2.58, In 2.85", "P 2.80, In 2.96, In 2.98", "P 2.55, P 2.58, In 2.84", "P 3.58"], "heights_over_the_clean_slab's_highest_atom_but_H_ang": [1.2, 1.21, 0.55, 1.91, 0.54, 3.4], "largest_move_of_a_slab_atom_but_H_ang": 1.02, "bader_charge_e": 6.1, "atoms'_Hirshfeld_moments_muB": [0.3, 0.3, 0.0, 0.4, 0.0, 0.4], "moment_of_the_cell_muB": 2.0, "highest_filled_and_lowest_empty_level_on_the_mesh_from_the_vacuum_eV": [-3.72, -3.1], "binding_within_the_cluster_lifted_off_and_frozen_eV": 1.75, "binding_of_that_frozen_cluster_to_the_slab_eV": 8.65, "distance_to_its_periodic_image_ang": 6.0, "atoms_from_its_middle_ang": ["Mg 1.99 2.59 -0.27", "Mg -2.01 2.60 -0.26", "Mg 1.96 -3.20 -0.92", "Mg 0.02 -0.68 0.44", "Mg -1.96 -3.20 -0.93", "Mg 0.00 1.89 1.93"], "nearest_slab_atoms_ang": ["P 0.00 -4.71 -1.54", "P 3.99 -4.67 -1.53", "P -3.99 -4.67 -1.53", "P -4.03 1.28 -1.48", "P 4.03 1.28 -1.49", "P 0.00 1.26 -1.59", "In -2.11 -0.45 -1.63", "In 2.11 -0.44 -1.64", "In -2.08 5.22 -1.40", "In 2.08 5.22 -1.40", "P -2.05 -1.85 -3.81", "P 2.05 -1.85 -3.81"]}}, "states_in_HSE06+D3(BJ)": {"flat": {"moment_of_the_cell_muB": 0.0, "highest_filled_and_lowest_empty_level_on_the_mesh_from_the_vacuum_eV": [-4.37, -3.18]}, "heaped": {"moment_of_the_cell_muB": -2.0, "highest_filled_and_lowest_empty_level_on_the_mesh_from_the_vacuum_eV": [-3.74, -2.99]}, "clean slab": {"band_edges_from_the_vacuum_on_a_2x2_mesh_through_Gamma_eV": [-5.6, -3.9]}, "D3's_part_of_heaped_less_flat_which_can_jump_with_coordination_eV": 0.13}, "lone_adatom": {"binding_against_the_free_atom_eV": {"r²SCAN+rVV10": 1.82, "PBEsol": 1.68, "rev-vdW-DF2": 1.49, "HSE06+D3(BJ)": 1.75}, "in_r²SCAN+rVV10": {"each_atom's_nearest_in_the_slab_ang": ["P 2.67, P 2.67, In 2.77"], "heights_over_the_clean_slab's_highest_atom_but_H_ang": [0.7], "largest_move_of_a_slab_atom_but_H_ang": 0.79, "bader_charge_e": 1.41, "atoms'_Hirshfeld_moments_muB": [0.0], "moment_of_the_cell_muB": 0.0, "highest_filled_and_lowest_empty_level_on_the_mesh_from_the_vacuum_eV": [-4.8, -3.53]}}, "free_atom's_unpaired_electrons": {"r²SCAN+rVV10": 0.0, "PBEsol": 0.0, "rev-vdW-DF2": 0.0, "HSE06+D3(BJ)": 0.0}, "bulk_metal_cohesive_energy_eV": {"r²SCAN+rVV10": 1.82, "PBEsol": 1.72, "rev-vdW-DF2": 1.37}, "clean_slab_in_r²SCAN+rVV10": {"band_edges_from_the_vacuum_on_a_2x2_mesh_through_Gamma_eV": [-5.41, -4.07]}, "other_runs": "Those of the lone adatom, the clean slab and the other references are in this pair's record of two atoms, and each smaller cluster's in its own.", "notes_on_the_results": {"doubts": ["The lone adatom is only metastable. A separate search found one that stretches or opens a bond of the surface, and is more strongly bound by 0.60 eV in r²SCAN+rVV10 (25% of its binding).", "With 5 and 6 Mg a learned potential gave a lower structure that came too near its periodic image, such as an endless chain, so a larger cell may hold a lower and longer shape.", "With 4 Mg a reacted structure lies lower in r²SCAN+rVV10, so the intact ones that the energies use are only metastable."]}, "run_times": ["relaxations with a learned potential, and not DFT, 5 runs (66 atoms): 1 to 27 s each on one shared H100.", "search for a cluster's structures on the learned potential PET-MAD-S v1.6.0 (66 atoms): 637 s on 8 vCPUs (AMD EPYC).", "search for a cluster's structures on the learned potential PET-OMat-S v1.0.0 (66 atoms): 601 s on 8 vCPUs (AMD EPYC).", "r²SCAN+rVV10 points of a first look at a cluster, in the DFT code, 9 runs (66 atoms): 11 s each on one H100.", "r²SCAN+rVV10 points of a first look at a cluster (first steps chosen on PET-OMat-S v1.0.0, corrected to them), in the DFT code, 7 runs (66 atoms): 17 to 19 s each on one H100.", "r²SCAN+rVV10 points of a first look at a cluster (first steps chosen on PET-MAD-S v1.6.0, corrected to them), in the DFT code, 8 runs (66 atoms): 18 to 29 s each on one H100.", "r²SCAN+rVV10 points that relax a cluster (first steps chosen on PET-MAD-S v1.6.0, corrected to them), in the DFT code, 2 runs (66 atoms): 15 to 59 s each on one H100.", "r²SCAN+rVV10 points that relax a cluster (first steps chosen on PET-OMat-S v1.0.0, corrected to them), in the DFT code, 2 runs (66 atoms): 21 to 41 s each on one H100.", "r²SCAN+rVV10 points that relax a cluster, in the DFT code, 3 runs (66 atoms): 8 to 10 s each on one H100.", "r²SCAN+rVV10 points that relax a cluster, with the search for lower states (first steps chosen on PET-MAD-S v1.6.0, corrected to them), in the DFT code (66 atoms): 24 s on one H100.", "r²SCAN+rVV10 points that relax a cluster, with the search for lower states (first steps chosen on PET-OMat-S v1.0.0, corrected to them), in the DFT code (66 atoms): 57 s on one H100.", "r²SCAN+rVV10 points that relax a cluster, with the search for lower states, in the DFT code (66 atoms): 16 s on one H100.", "PBEsol points that relax a cluster, with the search for lower states (first steps chosen on PET-MAD-S v1.6.0, corrected to them), in the DFT code (66 atoms): 31 s on one H100.", "rev-vdW-DF2 points that relax a cluster, with the search for lower states (first steps chosen on PET-MAD-S v1.6.0, corrected to them), in the DFT code (66 atoms): 23 s on one H100.", "HSE06+D3(BJ) single point of a cluster on its slab, with the search for lower states, in the DFT code, 2 runs (66 atoms): 33 to 88 s each on one H100.", "r²SCAN+rVV10 single points of a cluster lifted off its slab, with the search for lower states, in the DFT code, 2 runs (6 atoms): 11 to 13 s each on one H100.", "PBEsol points that relax a cluster, with the search for lower states (first steps chosen on PET-OMat-S v1.0.0, corrected to them), in the DFT code (66 atoms): 29 s on one H100.", "rev-vdW-DF2 points that relax a cluster, with the search for lower states (first steps chosen on PET-OMat-S v1.0.0, corrected to them), in the DFT code (66 atoms): 30 s on one H100."]}